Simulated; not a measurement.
{"series": "On α-AlF₃(01-12) at its sixfold site, one Al atom takes 2 of a neutral base", "what_changes": "the ligand", "about": "These values are gathered from the members' own records, and the series may have further members that aren't given here. A pair of members is compared in the methods that have both. The methods disagree on it if two put it in opposite orders, each by more than any stated margin, and it's otherwise too close to tell if one is within that margin. Signs are counted likewise. A percentage is null where the mean size is within the margin. Agreement between methods doesn't show that they're right.", "quantities": [{"quantity": "the energy to take up the last ligand, in eV", "methods_and_checks": ["A model of a step in thermal atomic layer etching. Materials and reagents are varied systematically, so this pair needn't be a known or workable etch. Each value is the energy of its equation's right side less the left, so a large positive one is a very unfavourable step. What isn't in square brackets is a gas. Each gas is the one written molecule, though some would condense or form dimers, as those of Al and Ga do strongly. Plane-wave PAW DFT, with no zero-point terms. Learned potentials proposed the structures, r²SCAN+rVV10 converged them, and any other method is a single point on those. RPBE has no dispersion term, so can put a state that dispersion binds, as it does a large adsorbed molecule, far too high. This sort of step hasn't been checked against measurements on surfaces. With two or more ligands on the atom, one search alone can miss a far lower form. "], "members": [{"member": "CH₃CN", "note": "[Al with 1 CH₃CN] + CH₃CN → [Al with 2 CH₃CN]. With 1 CH₃CN, 1 of the surface's own F has gone to a new site, and that state's energy includes this, on which the methods can differ much. With 2 CH₃CN, the Al atom has moved 3.1 Å from its site, and is already partly removed. By a learned potential, the surface with 2 CH₃CN on its Al atom is metastable by about 2.1 eV.", "r²SCAN+rVV10": 0.01, "HSE06-D3(BJ)": -0.12, "rev-vdW-DF2": -0.18, "RPBE": -0.29, "ωB97M-V": 0.01}, {"member": "CO", "note": "[Al with 1 CO] + CO → [Al with 2 CO]. With 1 CO, 1 of the surface's own F has gone to a new site, and that state's energy includes this, on which the methods can differ much. With 2 CO, 3 of the surface's own F have gone to new sites, and that state's energy includes this, on which the methods can differ much. In r²SCAN+rVV10 the last CO's uptake costs energy. Only forms that hold it on this Al atom were counted, so that state may be a forced one, whose energy includes the cost of opening the site, or a lower form was missed. The bonds that tie the atom to the surface fall from 5 to 4. By a learned potential, the surface with 2 CO on its Al atom is metastable by about 3.2 eV.", "r²SCAN+rVV10": 1.78, "HSE06-D3(BJ)": 1.95, "rev-vdW-DF2": 1.76, "RPBE": 2.3, "ωB97M-V": 2.0}, {"member": "NH₃", "note": "[Al with 1 NH₃] + NH₃ → [Al with 2 NH₃]. With 1 NH₃, 1 of the surface's own F has gone to a new site, and that state's energy includes this, on which the methods can differ much. With 2 NH₃, the Al atom has moved 2.7 Å from its site, and is already partly removed. By a learned potential, the surface with 2 NH₃ on its Al atom is metastable by about 2.8 eV.", "r²SCAN+rVV10": -0.33, "HSE06-D3(BJ)": -0.36, "rev-vdW-DF2": -0.39, "RPBE": -0.43, "ωB97M-V": -0.31}, {"member": "NMe₃", "note": "[Al with 1 NMe₃] + NMe₃ → [Al with 2 NMe₃]. With 1 NMe₃, 1 of the surface's own F has gone to a new site, and that state's energy includes this, on which the methods can differ much. With 2 NMe₃, the Al atom has moved 3.4 Å from its site, and is already partly removed. In r²SCAN+rVV10 the last NMe₃'s uptake costs energy. Only forms that hold it on this Al atom were counted, so that state may be a forced one, whose energy includes the cost of opening the site, or a lower form was missed. The bonds that tie the atom to the surface fall from 5 to 3. NMe₃ is trimethylamine. By a learned potential, the surface with 2 NMe₃ on its Al atom is metastable by about 2.2 eV.", "r²SCAN+rVV10": 0.35, "HSE06-D3(BJ)": 0.31, "rev-vdW-DF2": 0.19, "RPBE": 0.46, "ωB97M-V": 0.25}, {"member": "N₂H₄", "note": "[Al with 1 N₂H₄] + N₂H₄ → [Al with 2 N₂H₄]. With 1 N₂H₄, 1 of the surface's own F has gone to a new site, and that state's energy includes this, on which the methods can differ much. With 2 N₂H₄, the Al atom has moved 2.8 Å from its site, and is already partly removed. By a learned potential, the surface with 2 N₂H₄ on its Al atom is metastable by about 1.5 eV.", "r²SCAN+rVV10": -0.78, "HSE06-D3(BJ)": -0.87, "rev-vdW-DF2": -0.86, "RPBE": -0.82, "ωB97M-V": -0.76}, {"member": "PEt₃", "note": "One of its states wasn't found as a sound minimum, though it may have one."}, {"member": "PMe₃", "note": "[Al with 1 PMe₃] + PMe₃ → [Al with 2 PMe₃]. With 1 PMe₃, 1 of the surface's own F has gone to a new site, and that state's energy includes this, on which the methods can differ much. With 2 PMe₃, the Al atom has moved 3.3 Å from its site, and is already partly removed. In r²SCAN+rVV10 the last PMe₃'s uptake costs energy. Only forms that hold it on this Al atom were counted, so that state may be a forced one, whose energy includes the cost of opening the site, or a lower form was missed. The bonds that tie the atom to the surface fall from 5 to 3. PMe₃ is trimethylphosphine. By a learned potential, the surface with 2 PMe₃ on its Al atom is metastable by about 3.2 eV.", "r²SCAN+rVV10": 0.38, "HSE06-D3(BJ)": 0.18, "rev-vdW-DF2": 0.2, "RPBE": 0.25, "ωB97M-V": 0.4}, {"member": "THF", "note": "[Al with 1 THF] + THF → [Al with 2 THF]. With 1 THF, 1 of the surface's own F has gone to a new site, and that state's energy includes this, on which the methods can differ much. With 2 THF, the Al atom has moved 2.9 Å from its site, and is already partly removed. THF is tetrahydrofuran. By a learned potential, the surface with 2 THF on its Al atom is metastable by about 2.1 eV.", "r²SCAN+rVV10": -0.17, "HSE06-D3(BJ)": -0.14, "rev-vdW-DF2": -0.24, "RPBE": 0.17, "ωB97M-V": -0.22}, {"member": "py", "note": "[Al with 1 py] + pyridine → [Al with 2 py]. With 1 py, 1 of the surface's own F has gone to a new site, and that state's energy includes this, on which the methods can differ much. With 2 py, the Al atom has moved 2.8 Å from its site, and is already partly removed. py is pyridine. By a learned potential, the surface with 2 py on its Al atom is metastable by about 1.4 eV.", "r²SCAN+rVV10": -0.52, "HSE06-D3(BJ)": -0.55, "rev-vdW-DF2": -0.61, "RPBE": -0.27, "ωB97M-V": -0.54}], "agreement": {"margin": 0.03, "all methods but RPBE": {"on_each_member's_sign": {"agree": 7, "disagree": 0, "too_close_to_tell": 1}, "on_each_pair's_order": {"agree": 26, "disagree": 1, "too_close_to_tell": 1}}, "all methods": {"on_each_member's_sign": {"agree": 6, "disagree": 1, "too_close_to_tell": 1}, "on_each_pair's_order": {"agree": 24, "disagree": 3, "too_close_to_tell": 1}}, "HSE06-D3(BJ) against r²SCAN+rVV10": {"on_each_member's_sign": {"agree": 7, "disagree": 0, "too_close_to_tell": 1}, "on_each_pair's_order": {"agree": 26, "disagree": 0, "too_close_to_tell": 2}, "mean_difference": -0.04, "mean_absolute_difference_as_percent_of_the_mean_size": 16.7, "mean_absolute_difference_in_changes_between_members_as_percent_of_their_mean_size": 14.5}, "rev-vdW-DF2 against r²SCAN+rVV10": {"on_each_member's_sign": {"agree": 7, "disagree": 0, "too_close_to_tell": 1}, "on_each_pair's_order": {"agree": 27, "disagree": 0, "too_close_to_tell": 1}, "mean_difference": -0.106, "mean_absolute_difference_as_percent_of_the_mean_size": 19.7, "mean_absolute_difference_in_changes_between_members_as_percent_of_their_mean_size": 8.4}, "ωB97M-V against r²SCAN+rVV10": {"on_each_member's_sign": {"agree": 7, "disagree": 0, "too_close_to_tell": 1}, "on_each_pair's_order": {"agree": 27, "disagree": 0, "too_close_to_tell": 1}, "mean_difference": 0.0138, "mean_absolute_difference_as_percent_of_the_mean_size": 10.4, "mean_absolute_difference_in_changes_between_members_as_percent_of_their_mean_size": 11.1}, "RPBE against r²SCAN+rVV10": {"on_each_member's_sign": {"agree": 6, "disagree": 1, "too_close_to_tell": 1}, "on_each_pair's_order": {"agree": 24, "disagree": 2, "too_close_to_tell": 2}, "mean_difference": 0.0812, "mean_absolute_difference_as_percent_of_the_mean_size": 41.4, "mean_absolute_difference_in_changes_between_members_as_percent_of_their_mean_size": 37.7}}}, {"quantity": "the energy for the atom to leave with its ligands, in eV", "methods_and_checks": ["A model of a step in thermal atomic layer etching. Materials and reagents are varied systematically, so this pair needn't be a known or workable etch. Each value is the energy of its equation's right side less the left, so a large positive one is a very unfavourable step. What isn't in square brackets is a gas. Each gas is the one written molecule, though some would condense or form dimers, as those of Al and Ga do strongly. Plane-wave PAW DFT, with no zero-point terms. Learned potentials proposed the structures, r²SCAN+rVV10 converged them, and any other method is a single point on those. RPBE has no dispersion term, so can put a state that dispersion binds, as it does a large adsorbed molecule, far too high. This sort of step hasn't been checked against measurements on surfaces. With two or more ligands on the atom, one search alone can miss a far lower form. "], "members": [{"member": "CH₃CN", "note": "[Al with 2 CH₃CN] → [vacancy] + AlF₃(CH₃CN)₂. With 2 CH₃CN, the Al atom has moved 3.1 Å from its site, and is already partly removed. By a learned potential, the surface with 2 CH₃CN on its Al atom is metastable by about 2.1 eV. In r²SCAN+rVV10 the vacancy can heal by 0.8 eV.", "r²SCAN+rVV10": 5.47, "HSE06-D3(BJ)": 5.12, "rev-vdW-DF2": 4.74, "RPBE": 3.04, "ωB97M-V": 5.28}, {"member": "CO", "note": "[Al with 2 CO] → [vacancy] + AlF₃(CO)₂. With 2 CO, 3 of the surface's own F have gone to new sites, and that state's energy includes this, on which the methods can differ much. In r²SCAN+rVV10 the last CO's uptake costs energy. Only forms that hold it on this Al atom were counted, so that state may be a forced one, whose energy includes the cost of opening the site, or a lower form was missed. The bonds that tie the atom to the surface fall from 5 to 4. By a learned potential, the surface with 2 CO on its Al atom is metastable by about 3.2 eV. In r²SCAN+rVV10 the vacancy can heal by 0.8 eV.", "r²SCAN+rVV10": 3.22, "HSE06-D3(BJ)": 2.57, "rev-vdW-DF2": 2.38, "RPBE": 0.19, "ωB97M-V": 2.83}, {"member": "NH₃", "note": "[Al with 2 NH₃] → [vacancy] + AlF₃(NH₃)₂. With 2 NH₃, the Al atom has moved 2.7 Å from its site, and is already partly removed. By a learned potential, the surface with 2 NH₃ on its Al atom is metastable by about 2.8 eV. In r²SCAN+rVV10 the vacancy can heal by 0.8 eV.", "r²SCAN+rVV10": 5.13, "HSE06-D3(BJ)": 4.73, "rev-vdW-DF2": 4.38, "RPBE": 2.81, "ωB97M-V": 4.94}, {"member": "NMe₃", "note": "[Al with 2 NMe₃] → [vacancy] + AlF₃(NMe₃)₂. With 2 NMe₃, the Al atom has moved 3.4 Å from its site, and is already partly removed. In r²SCAN+rVV10 the last NMe₃'s uptake costs energy. Only forms that hold it on this Al atom were counted, so that state may be a forced one, whose energy includes the cost of opening the site, or a lower form was missed. The bonds that tie the atom to the surface fall from 5 to 3. By a learned potential, the surface with 2 NMe₃ on its Al atom is metastable by about 2.2 eV. In r²SCAN+rVV10 the vacancy can heal by 0.8 eV.", "r²SCAN+rVV10": 3.92, "HSE06-D3(BJ)": 3.6, "rev-vdW-DF2": 3.29, "RPBE": 1.33, "ωB97M-V": 3.88}, {"member": "N₂H₄", "note": "[Al with 2 N₂H₄] → [vacancy] + AlF₃(N₂H₄)₂. With 2 N₂H₄, the Al atom has moved 2.8 Å from its site, and is already partly removed. By a learned potential, the surface with 2 N₂H₄ on its Al atom is metastable by about 1.5 eV. In r²SCAN+rVV10 the vacancy can heal by 0.8 eV.", "r²SCAN+rVV10": 6.2, "HSE06-D3(BJ)": 5.8, "rev-vdW-DF2": 5.43, "RPBE": 3.5, "ωB97M-V": 6.03}, {"member": "PEt₃", "note": "One of its states wasn't found as a sound minimum, though it may have one."}, {"member": "PMe₃", "note": "[Al with 2 PMe₃] → [vacancy] + AlF₃(PMe₃)₂. With 2 PMe₃, the Al atom has moved 3.3 Å from its site, and is already partly removed. In r²SCAN+rVV10 the last PMe₃'s uptake costs energy. Only forms that hold it on this Al atom were counted, so that state may be a forced one, whose energy includes the cost of opening the site, or a lower form was missed. The bonds that tie the atom to the surface fall from 5 to 3. By a learned potential, the surface with 2 PMe₃ on its Al atom is metastable by about 3.2 eV. In r²SCAN+rVV10 the vacancy can heal by 0.8 eV.", "r²SCAN+rVV10": 4.88, "HSE06-D3(BJ)": 4.63, "rev-vdW-DF2": 4.17, "RPBE": 2.16, "ωB97M-V": 4.73}, {"member": "THF", "note": "[Al with 2 THF] → [vacancy] + AlF₃(THF)₂. With 2 THF, the Al atom has moved 2.9 Å from its site, and is already partly removed. By a learned potential, the surface with 2 THF on its Al atom is metastable by about 2.1 eV. In r²SCAN+rVV10 the vacancy can heal by 0.8 eV.", "r²SCAN+rVV10": 5.16, "HSE06-D3(BJ)": 4.74, "rev-vdW-DF2": 4.39, "RPBE": 2.32, "ωB97M-V": 5.05}, {"member": "py", "note": "[Al with 2 py] → [vacancy] + AlF₃(py)₂. With 2 py, the Al atom has moved 2.8 Å from its site, and is already partly removed. By a learned potential, the surface with 2 py on its Al atom is metastable by about 1.4 eV. In r²SCAN+rVV10 the vacancy can heal by 0.8 eV.", "r²SCAN+rVV10": 5.33, "HSE06-D3(BJ)": 4.94, "rev-vdW-DF2": 4.57, "RPBE": 2.49, "ωB97M-V": 5.2}], "agreement": {"margin": 0.03, "all methods but RPBE": {"on_each_member's_sign": {"agree": 8, "disagree": 0}, "on_each_pair's_order": {"agree": 27, "disagree": 0, "too_close_to_tell": 1}}, "all methods": {"on_each_member's_sign": {"agree": 8, "disagree": 0}, "on_each_pair's_order": {"agree": 26, "disagree": 2}}, "HSE06-D3(BJ) against r²SCAN+rVV10": {"on_each_member's_sign": {"agree": 8, "disagree": 0}, "on_each_pair's_order": {"agree": 27, "disagree": 0, "too_close_to_tell": 1}, "mean_difference": -0.397, "mean_absolute_difference_as_percent_of_the_mean_size": 8.1, "mean_absolute_difference_in_changes_between_members_as_percent_of_their_mean_size": 11.5}, "rev-vdW-DF2 against r²SCAN+rVV10": {"on_each_member's_sign": {"agree": 8, "disagree": 0}, "on_each_pair's_order": {"agree": 27, "disagree": 0, "too_close_to_tell": 1}, "mean_difference": -0.745, "mean_absolute_difference_as_percent_of_the_mean_size": 15.2, "mean_absolute_difference_in_changes_between_members_as_percent_of_their_mean_size": 6.3}, "ωB97M-V against r²SCAN+rVV10": {"on_each_member's_sign": {"agree": 8, "disagree": 0}, "on_each_pair's_order": {"agree": 27, "disagree": 0, "too_close_to_tell": 1}, "mean_difference": -0.171, "mean_absolute_difference_as_percent_of_the_mean_size": 3.5, "mean_absolute_difference_in_changes_between_members_as_percent_of_their_mean_size": 10.2}, "RPBE against r²SCAN+rVV10": {"on_each_member's_sign": {"agree": 8, "disagree": 0}, "on_each_pair's_order": {"agree": 26, "disagree": 1, "too_close_to_tell": 1}, "mean_difference": -2.68, "mean_absolute_difference_as_percent_of_the_mean_size": 54.6, "mean_absolute_difference_in_changes_between_members_as_percent_of_their_mean_size": 26.0}}}, {"quantity": "the energy of the whole removal from this site, in eV", "methods_and_checks": ["A model of a step in thermal atomic layer etching. Materials and reagents are varied systematically, so this pair needn't be a known or workable etch. Each value is the energy of its equation's right side less the left, so a large positive one is a very unfavourable step. What isn't in square brackets is a gas. Each gas is the one written molecule, though some would condense or form dimers, as those of Al and Ga do strongly. Plane-wave PAW DFT, with no zero-point terms. Learned potentials proposed the structures, r²SCAN+rVV10 converged them, and any other method is a single point on those. RPBE has no dispersion term, so can put a state that dispersion binds, as it does a large adsorbed molecule, far too high. This sort of step hasn't been checked against measurements on surfaces. With two or more ligands on the atom, one search alone can miss a far lower form. "], "members": [{"member": "CH₃CN", "note": "[surface] + 2 CH₃CN → [vacancy] + AlF₃(CH₃CN)₂. In r²SCAN+rVV10 the vacancy can heal by 0.8 eV.", "r²SCAN+rVV10": 3.8, "HSE06-D3(BJ)": 3.46, "rev-vdW-DF2": 3.09, "RPBE": 2.0, "ωB97M-V": 3.7}, {"member": "CO", "note": "[surface] + 2 CO → [vacancy] + AlF₃(CO)₂. In r²SCAN+rVV10 the vacancy can heal by 0.8 eV.", "r²SCAN+rVV10": 4.59, "HSE06-D3(BJ)": 4.23, "rev-vdW-DF2": 3.83, "RPBE": 2.61, "ωB97M-V": 4.55}, {"member": "NH₃", "note": "[surface] + 2 NH₃ → [vacancy] + AlF₃(NH₃)₂. In r²SCAN+rVV10 the vacancy can heal by 0.8 eV.", "r²SCAN+rVV10": 2.92, "HSE06-D3(BJ)": 2.58, "rev-vdW-DF2": 2.26, "RPBE": 1.21, "ωB97M-V": 2.81}, {"member": "NMe₃", "note": "[surface] + 2 NMe₃ → [vacancy] + AlF₃(NMe₃)₂. In r²SCAN+rVV10 the vacancy can heal by 0.8 eV.", "r²SCAN+rVV10": 2.54, "HSE06-D3(BJ)": 2.37, "rev-vdW-DF2": 2.01, "RPBE": 1.43, "ωB97M-V": 2.41}, {"member": "N₂H₄", "note": "[surface] + 2 N₂H₄ → [vacancy] + AlF₃(N₂H₄)₂. In r²SCAN+rVV10 the vacancy can heal by 0.8 eV.", "r²SCAN+rVV10": 2.73, "HSE06-D3(BJ)": 2.49, "rev-vdW-DF2": 2.13, "RPBE": 1.2, "ωB97M-V": 2.67}, {"member": "PEt₃", "note": "[surface] + 2 PEt₃ → [vacancy] + AlF₃(PEt₃)₂. In r²SCAN+rVV10 the vacancy can heal by 0.8 eV.", "r²SCAN+rVV10": 3.29, "HSE06-D3(BJ)": 2.88, "rev-vdW-DF2": 2.63, "RPBE": 1.77, "ωB97M-V": 3.25}, {"member": "PMe₃", "note": "[surface] + 2 PMe₃ → [vacancy] + AlF₃(PMe₃)₂. In r²SCAN+rVV10 the vacancy can heal by 0.8 eV.", "r²SCAN+rVV10": 3.43, "HSE06-D3(BJ)": 3.0, "rev-vdW-DF2": 2.75, "RPBE": 1.71, "ωB97M-V": 3.41}, {"member": "THF", "note": "[surface] + 2 THF → [vacancy] + AlF₃(THF)₂. In r²SCAN+rVV10 the vacancy can heal by 0.8 eV.", "r²SCAN+rVV10": 3.13, "HSE06-D3(BJ)": 2.95, "rev-vdW-DF2": 2.55, "RPBE": 1.91, "ωB97M-V": 2.98}, {"member": "py", "note": "[surface] + 2 pyridine → [vacancy] + AlF₃(py)₂. In r²SCAN+rVV10 the vacancy can heal by 0.8 eV.", "r²SCAN+rVV10": 2.86, "HSE06-D3(BJ)": 2.56, "rev-vdW-DF2": 2.21, "RPBE": 1.38, "ωB97M-V": 2.75}], "agreement": {"margin": 0.03, "all methods but RPBE": {"on_each_member's_sign": {"agree": 9, "disagree": 0}, "on_each_pair's_order": {"agree": 34, "disagree": 1, "too_close_to_tell": 1}}, "all methods": {"on_each_member's_sign": {"agree": 9, "disagree": 0}, "on_each_pair's_order": {"agree": 28, "disagree": 7, "too_close_to_tell": 1}}, "HSE06-D3(BJ) against r²SCAN+rVV10": {"on_each_member's_sign": {"agree": 9, "disagree": 0}, "on_each_pair's_order": {"agree": 34, "disagree": 1, "too_close_to_tell": 1}, "mean_difference": -0.308, "mean_absolute_difference_as_percent_of_the_mean_size": 9.5, "mean_absolute_difference_in_changes_between_members_as_percent_of_their_mean_size": 15.6}, "rev-vdW-DF2 against r²SCAN+rVV10": {"on_each_member's_sign": {"agree": 9, "disagree": 0}, "on_each_pair's_order": {"agree": 36, "disagree": 0}, "mean_difference": -0.648, "mean_absolute_difference_as_percent_of_the_mean_size": 19.9, "mean_absolute_difference_in_changes_between_members_as_percent_of_their_mean_size": 11.5}, "ωB97M-V against r²SCAN+rVV10": {"on_each_member's_sign": {"agree": 9, "disagree": 0}, "on_each_pair's_order": {"agree": 36, "disagree": 0}, "mean_difference": -0.0844, "mean_absolute_difference_as_percent_of_the_mean_size": 2.6, "mean_absolute_difference_in_changes_between_members_as_percent_of_their_mean_size": 7.6}, "RPBE against r²SCAN+rVV10": {"on_each_member's_sign": {"agree": 9, "disagree": 0}, "on_each_pair's_order": {"agree": 28, "disagree": 7, "too_close_to_tell": 1}, "mean_difference": -1.56, "mean_absolute_difference_as_percent_of_the_mean_size": 48.0, "mean_absolute_difference_in_changes_between_members_as_percent_of_their_mean_size": 45.6}}}, {"quantity": "the energy of the whole removal from the bulk crystal, in eV", "methods_and_checks": ["A model of a step in thermal atomic layer etching. Materials and reagents are varied systematically, so this pair needn't be a known or workable etch. Each value is the energy of its equation's right side less the left, so a large positive one is a very unfavourable step. What isn't in square brackets is a gas. Each gas is the one written molecule, though some would condense or form dimers, as those of Al and Ga do strongly. Plane-wave PAW DFT, with no zero-point terms. Learned potentials proposed the structures, r²SCAN+rVV10 converged them, and any other method is a single point on those. RPBE has no dispersion term, so can put a state that dispersion binds, as it does a large adsorbed molecule, far too high. This sort of step hasn't been checked against measurements on surfaces. With two or more ligands on the atom, one search alone can miss a far lower form. "], "members": [{"member": "CH₃CN", "note": "[Al's share of the crystal] + 2 CH₃CN → AlF₃(CH₃CN)₂.", "r²SCAN+rVV10": 1.47, "HSE06-D3(BJ)": 1.3, "rev-vdW-DF2": 1.1, "RPBE": 0.49, "ωB97M-V": 1.43}, {"member": "CO", "note": "[Al's share of the crystal] + 2 CO → AlF₃(CO)₂.", "r²SCAN+rVV10": 2.26, "HSE06-D3(BJ)": 2.07, "rev-vdW-DF2": 1.85, "RPBE": 1.1, "ωB97M-V": 2.28}, {"member": "NH₃", "note": "[Al's share of the crystal] + 2 NH₃ → AlF₃(NH₃)₂.", "r²SCAN+rVV10": 0.59, "HSE06-D3(BJ)": 0.42, "rev-vdW-DF2": 0.28, "RPBE": -0.3, "ωB97M-V": 0.54}, {"member": "NMe₃", "note": "[Al's share of the crystal] + 2 NMe₃ → AlF₃(NMe₃)₂.", "r²SCAN+rVV10": 0.21, "HSE06-D3(BJ)": 0.2, "rev-vdW-DF2": 0.02, "RPBE": -0.07, "ωB97M-V": 0.14}, {"member": "N₂H₄", "note": "[Al's share of the crystal] + 2 N₂H₄ → AlF₃(N₂H₄)₂.", "r²SCAN+rVV10": 0.4, "HSE06-D3(BJ)": 0.32, "rev-vdW-DF2": 0.14, "RPBE": -0.3, "ωB97M-V": 0.41}, {"member": "PEt₃", "note": "[Al's share of the crystal] + 2 PEt₃ → AlF₃(PEt₃)₂.", "r²SCAN+rVV10": 0.96, "HSE06-D3(BJ)": 0.71, "rev-vdW-DF2": 0.65, "RPBE": 0.27, "ωB97M-V": 0.98}, {"member": "PMe₃", "note": "[Al's share of the crystal] + 2 PMe₃ → AlF₃(PMe₃)₂.", "r²SCAN+rVV10": 1.1, "HSE06-D3(BJ)": 0.84, "rev-vdW-DF2": 0.77, "RPBE": 0.21, "ωB97M-V": 1.14}, {"member": "THF", "note": "[Al's share of the crystal] + 2 THF → AlF₃(THF)₂.", "r²SCAN+rVV10": 0.8, "HSE06-D3(BJ)": 0.78, "rev-vdW-DF2": 0.57, "RPBE": 0.4, "ωB97M-V": 0.72}, {"member": "py", "note": "[Al's share of the crystal] + 2 pyridine → AlF₃(py)₂.", "r²SCAN+rVV10": 0.53, "HSE06-D3(BJ)": 0.4, "rev-vdW-DF2": 0.23, "RPBE": -0.12, "ωB97M-V": 0.48}], "agreement": {"margin": 0.03, "all methods but RPBE": {"on_each_member's_sign": {"agree": 8, "disagree": 0, "too_close_to_tell": 1}, "on_each_pair's_order": {"agree": 34, "disagree": 1, "too_close_to_tell": 1}}, "all methods": {"on_each_member's_sign": {"agree": 5, "disagree": 4}, "on_each_pair's_order": {"agree": 28, "disagree": 7, "too_close_to_tell": 1}}, "HSE06-D3(BJ) against r²SCAN+rVV10": {"on_each_member's_sign": {"agree": 9, "disagree": 0}, "on_each_pair's_order": {"agree": 34, "disagree": 1, "too_close_to_tell": 1}, "mean_difference": -0.142, "mean_absolute_difference_as_percent_of_the_mean_size": 15.4, "mean_absolute_difference_in_changes_between_members_as_percent_of_their_mean_size": 15.1}, "rev-vdW-DF2 against r²SCAN+rVV10": {"on_each_member's_sign": {"agree": 8, "disagree": 0, "too_close_to_tell": 1}, "on_each_pair's_order": {"agree": 36, "disagree": 0}, "mean_difference": -0.301, "mean_absolute_difference_as_percent_of_the_mean_size": 32.6, "mean_absolute_difference_in_changes_between_members_as_percent_of_their_mean_size": 11.2}, "ωB97M-V against r²SCAN+rVV10": {"on_each_member's_sign": {"agree": 9, "disagree": 0}, "on_each_pair's_order": {"agree": 36, "disagree": 0}, "mean_difference": -0.0222, "mean_absolute_difference_as_percent_of_the_mean_size": 4.6, "mean_absolute_difference_in_changes_between_members_as_percent_of_their_mean_size": 7.4}, "RPBE against r²SCAN+rVV10": {"on_each_member's_sign": {"agree": 5, "disagree": 4}, "on_each_pair's_order": {"agree": 28, "disagree": 7, "too_close_to_tell": 1}, "mean_difference": -0.738, "mean_absolute_difference_as_percent_of_the_mean_size": 79.8, "mean_absolute_difference_in_changes_between_members_as_percent_of_their_mean_size": 46.0}}}]}